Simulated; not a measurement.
{"material": "P6₃/mmc NiSb(10-11) on P-3m1 GeSb₄Te₇(0001)", "family": "metals on semiconductors and insulators", "design": {"substrate": "GeSb4Te7", "film": "NiSb", "fit": 1}, "method": "Our DFT code. r²SCAN+rVV10 with PAW at 480 eV and a dipole correction, on two stoichiometric slabs that meet at one interface, in vacuum. A metal's slab is about 12 Å thick, and another's about 18 to 22 Å, or less in the densest crystals. The learned potential PET-MAD, with D3, thins the strained film, relaxes each slab's far face, and searches the placings of a few stored endings. It moves a magnetic metal, and some other magnets, only as a whole, and those thin as a usual metal does. For up to three pairs of endings, DFT then relaxes up to 6 Å on each side of the interface, with the rest of the film rigid, and the same atoms of each slab alone. The values are those of the pair with the highest work of separation less the cost of its two cuts, which is the potential's less what the bare slabs gain in DFT. Band edges are the unstrained bulk crystals' in HSE06, plus spin–orbit shifts from r²SCAN in VASP where an element is as heavy as Cu (in a magnet, only with Se, Br, Te or I). They are lined up by the atoms' potentials in each slab's middle, and followed to the interface along any field there. Where a metal's carriers enter r²SCAN's own bands, they are read just behind the relaxed atoms. The crystals were relaxed once beforehand in VASP's r²SCAN+rVV10, and PET-MAD ranked their faces.", "check_against_measurements": {"summary": "The barriers were compared with published measurements on 249 pairs, whatever face was measured and with a pair's two barriers related by its measured gap, and were 0.45 eV off for electrons and 0.53 for holes (root mean square), with the largest misses on wide gaps. Their differences between two substrates under one metal beat predicting none, though for electrons only narrowly without the gaps of over 5 eV, but those between two metals on one substrate didn't: they were 0.44 eV off against 0.38, though 70% of those measured at 0.2 eV or more had the right sign. The works were compared with those of 62 pairs, mostly from liquid drops on ceramics or glass and then raised by 28% (the median by which the solid metals' calculated surface energies exceed their liquids' measured surface tensions), and were 0.76 J/m² too high on average, most of all on nitrides, SiC and diamond, and their differences were worse than predicting none (1.04 against 0.54 J/m²). The dipole is unchecked. Where two metals' barriers were calculated to differ by 0.65 eV or more, the measured difference was typically a third of that, so a ranking of metals is the calculation's, and may not hold in real contacts. The 25 electron barriers that were calculated at 0.6 eV or less, with 1.5 eV or more for holes, were 0.5 eV too low on average. About a fifth of the library was added after this comparison: most of its magnets, ordered alloys and semimetals, every crystal of over 24 atoms, and those with Pr, Nd or a noble gas. Eleven electron barriers with those metals, seven of them Cr's, were then 0.77 eV off, or 0.43 without Cr on BN, which was 2.2 eV too low. Three more were stopped unfinished.", "properties": {"electron barrier": {"bar": "missed, with an error in a change of substrate of 0.63 eV, against a bar of 0.40 and 1.31 for predicting no change", "least_change_taken_as_resolved": "0.65 eV"}, "hole barrier": {"bar": "missed, with an error in a change of substrate of 0.80 eV, against a bar of 0.40 and 1.71 for predicting no change", "least_change_taken_as_resolved": "0.8 eV"}}, "failed": {"a barrier's change between two metals on one substrate": "an error of 0.44 eV, against a bar of 0.40 and 0.38 for predicting no change", "work of separation": "an error in a change of 1.04 J/m², against a bar of 0.45 and 0.54 for predicting no change"}}, "known_limit": "Against measurements of liquid metals on crystals with a gap, this method's works of separation did worse than predicting no change. They are those of ideal, clean faces, and can be many times the measured ones, above all on diamond, SiC and nitrides.", "no_result": "The electrons did not reach self-consistency.", "run_times": ["structure search with the learned potential PET-MAD and D3 (152 atoms): 259 s on 16 vCPUs (AMD EPYC).", "r²SCAN+rVV10 potentials and edges of a bulk crystal in our DFT code (12 atoms): 17 s on 16 vCPUs (AMD EPYC).", "HSE06 band edges of a bulk crystal in our DFT code (12 atoms): 36 s on 16 vCPUs (AMD EPYC).", "a step, with no result: 393 s on 16 vCPUs (AMD EPYC)."]}